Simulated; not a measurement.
{"formula": "LuInO3", "space_group": "Pnma", "property": "orbital make-up of the electronic states", "method": {"name": "r²SCAN, with Löwdin's projections of the states", "program": "our DFT code", "known_error": "In our tests on 61 crystals, our DFT code and VASP agreed within 0.05 eV on a centre and 1 point on a share nine times in ten, but another choice of orbitals often changes a share by 10 to 60% of itself, and typically moves a centre by 0.1 eV, or by 0.3 for an early metal's d and 0.7 for a metal's p."}, "notes": ["Our DFT code projects the states on free atoms' orbitals, made orthogonal by Löwdin's method, and our own script averages over energy, so counts and shares are approximate.", "A shell's centre is the mean energy of the middle 80% of its filled states, over all its element's atoms, and its marks are the means around their 10% and 90% points. Its count includes its share of the bonds, so a formally empty shell has one too.", "What a shell has below the lowest energy that is counted, as in the 2s bands of N, O and F, is left out, so its count can be short.", "Energies are from the valence-band top, and states are counted down to −12 eV, or −17 for In 5s. A shell may have gaps between its marks, so its centre is a mean and needn't be a level. Weight in a distant band can pull a mark far out, and the centre too.", "The shares of the highest filled and the lowest empty state are means over any states that are degenerate with them. Those within 0.3 eV can differ, since a flatter band nearby can outweigh that state.", "The d shell of Lu is wide enough to take in part of the neighbours' states, so its weight in the filled states can be too high.", "r²SCAN puts Lu's filled 4f levels too high, so their centre is too shallow, and their share of the highest filled states can be too high.", "These states are calculated without spin–orbit coupling, which would split In 5p and Lu 4f.", "The remaining notes are on the crystal's structure and ground state.", "The gap in r²SCAN is typically 20 to 30% too narrow, by our tests."], "caution": "Some of these results are doubtful; see the notes after them.", "structure": {"cell": {"a": 5.719, "b": 8.158, "c": 5.402}, "sites": [["Lu", "4c", 0.0637, 0.25, 0.4744], ["In", "4a", 0, 0, 0], ["O", "4c", 0.4237, 0.25, 0.6518], ["O", "8d", 0.1907, 0.5799, 0.687]], "relaxed_in": "r²SCAN", "starting_structure": "a guess, made by putting other elements into a known structure and scaling its cell"}, "values": {"filled_shells": {"Lu 5d": {"electrons_per_atom": 1.2, "centre_eV": -2.57, "lower_mark_eV": -4.8, "upper_mark_eV": -0.9}, "Lu 4f": {"electrons_per_atom": 14.0, "centre_eV": -1.97, "lower_mark_eV": -2.3, "upper_mark_eV": -1.5}, "In 5s": {"electrons_per_atom": 0.5, "centre_eV": -4.83, "lower_mark_eV": -5.9, "upper_mark_eV": -2.5}, "In 5p": {"electrons_per_atom": 0.7, "centre_eV": -3.0, "lower_mark_eV": -4.3, "upper_mark_eV": -1.4}, "O 2p": {"electrons_per_atom": 5.0, "centre_eV": -1.87, "lower_mark_eV": -4.1, "upper_mark_eV": -0.4}}, "shares_within_0.3_eV_of_the_valence_band_top_percent": {"O 2p": 89, "Lu 4f": 4, "Lu 5d": 1, "the rest": 5}, "shares_within_0.3_eV_of_the_conduction_band_bottom_percent": {"In 5s": 33, "O 2p": 13, "In 5p": 1, "Lu 5d": 1, "the rest": 52}, "shares_of_the_highest_filled_state_percent": {"O 2p": 92, "Lu 4f": 2, "the rest": 7}, "shares_of_the_lowest_empty_state_percent": {"In 5s": 33, "O 2p": 10, "the rest": 56}}, "ground_state": {"method": "r²SCAN", "program": "our DFT code", "energy_above_hull_meV_per_atom": 77, "magnetic_order": "none"}, "notes_on_the_results": {"notes": ["The rest of the states lies in shells that aren't named, such as most elements' outer s, or in no orbital, as between the atoms. At the conduction-band bottom it is so large that the named shells are a poor description. Most metals' empty p shells aren't projected on, so their neighbours' counts and shares take in part of that weight.", "The remaining notes are on the crystal's structure and ground state.", "Another structure of this formula, one built by analogy in space group P6_3cm, lies 44 meV per atom below the crystal."]}, "run_times": {"this_property": ["Our DFT code, r²SCAN single point with density of states (20 atoms, 75 k-points, 700-point k-mesh for the density of states): 36 s on 16 vCPUs (AMD EPYC)."]}}